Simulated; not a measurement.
{"material": "P4/nmm SnO(001) on R-3 La₄Ti₃O₁₂(10-14)", "family": "junctions of semiconductors and insulators", "design": {"substrate": "La4Ti3O12", "film": "SnO", "fit": 1}, "method": "One abrupt interface between two stoichiometric slabs in vacuum, at 0 K, with the film strained to the substrate. Indices are on the axes of each space group's standard setting. Each crystal was relaxed beforehand in r²SCAN+rVV10 in VASP. The learned potential PET-MAD ranked its faces and endings, and with D3 chose the arrangement, and but for magnetic metals and some other magnets set the film's thinning and inner displacements and each slab's far face, which DFT holds as they are. r²SCAN+rVV10 in our DFT code (PAW, 480 eV, dipole correction) relaxed up to 6 Å on each side of the interface, and the same atoms of each slab alone, for up to three pairs of endings. The values are those of the pair with the highest work of separation less the cost of its two cuts, which is the potential's less what the bare slabs gain in DFT. Band edges are those of the unstrained bulk crystals in HSE06, plus any spin–orbit shift from r²SCAN in VASP, lined up by the atoms' potentials in each slab's middle, and followed to the interface along any field there.", "check_against_measurements": {"summary": "The valence offsets were compared with published measurements on 103 pairs, whatever face was measured, and the conduction offsets on 40, many of them derived from measured gaps. They were 0.91 and 0.93 eV off (root mean square). Half of the valence offsets were within 0.38 eV, but 19 missed by over 1 eV, and the worst by 3.9 eV. Sorted afterwards, those with a face that is said to be made neutral by a partly filled plane, or with a warning of a field, did no better than predicting no change, and those with a gap of over 6 eV were about 1.2 eV off. The work and the dipole are unchecked. About a fifth of the library was added after this comparison: most of its magnets, ordered alloys and semimetals, every crystal of over 24 atoms, and those with Pr, Nd or a noble gas.", "properties": {"valence offset": {"bar": "missed, with a mean error in a change of 0.92 eV, against a bar of 0.35 and 1.76 for predicting no change", "least_change_taken_as_resolved": "0.95 eV"}, "conduction offset": {"bar": "missed, with a mean error in a change of 0.70 eV, against a bar of 0.35 and 1.42 for predicting no change", "least_change_taken_as_resolved": "0.95 eV"}}}, "known_limit": "Our DFT code often warns that a k-mesh, which is shifted off Γ, lacks the crystal's symmetry. For 107 bulk crystals with that warning, the HSE06 gaps were within 0.1 eV of VASP's. Its effect on the slabs is untested.", "warnings": ["Nothing tests how far the two crystals would react in time, or whether this interface could be grown. Other faces, endings or oxygen contents can give very different values."], "caution": "Some of these results are doubtful; see the notes after them.", "substrate": {"formula": "La4Ti3O12", "space_group": "R-3", "lattice_lengths_A": [5.55, 5.55, 26.082], "face": "(10-14)", "cells_in_the_ending": 1, "outer_planes_before_relaxing": "O, LaO at 0.5 Å, TiO at 1.2 Å, LaO at 1.7 Å (the cut goes through a plane of La₂O₂, and leaves it partly filled, with LaO)", "on_the_relaxed_bare_face": "each element's outermost atom lies at a depth of 0.0 Å for O, 0.7 Å for La and 1.1 Å for Ti", "hse06_gap_eV": 4.5, "r2scan_rvv10_gap_without_spin_orbit_coupling_eV": 3.38, "spin_orbit_coupling_included": true, "bare_ionisation_energy_eV": 6.87, "bare_electron_affinity_eV": 2.38}, "film": {"formula": "SnO", "space_group": "P4/nmm", "lattice_lengths_A": [3.797, 3.797, 4.771], "face": "(001)", "cells_in_the_ending": 1, "outer_planes_before_relaxing": "Sn, O₂ at 1.2 Å, Sn at 2.3 Å", "on_the_relaxed_bare_face": "each element's outermost atom lies at a depth of 0.0 Å for Sn and 1.1 Å for O", "note": "The lattice lengths are the unstrained crystal's, and the bare levels the strained film's.", "hse06_gap_eV": 0.24, "r2scan_rvv10_gap_without_spin_orbit_coupling_eV": -0.01, "spin_orbit_coupling_included": true, "bare_ionisation_energy_eV": 4.32, "bare_electron_affinity_eV": 4.08}, "fit": "4 cells of SnO(001) on 1 of La₄Ti₃O₁₂(10-14), with [110] along [1-210], in 59.9 Å² and 175 atoms; the film is strained by +3.3% and +0.6% in the plane and −0.5% along its normal", "values": {"valence_offset_eV": 3.51, "conduction_offset_eV": -0.75, "work_of_separation_J_per_m2": 0.48, "shortest_distance_across_A": 2.18, "interface_dipole_eV": 0.96, "alignment": "straddling (type I), with the lower conduction edge in SnO and the higher valence edge in SnO"}, "standard_errors": {}, "definitions": {"valence_offset_eV": "The film's valence edge less the substrate's.", "conduction_offset_eV": "The film's conduction edge less the substrate's.", "work_of_separation_J_per_m2": "The energy to part the interface into two relaxed slabs, with the film still strained.", "shortest_distance_across_A": "The shortest distance between an atom of the substrate and one of the film.", "interface_dipole_eV": "How far joining raises the film's levels against the substrate's, from where a common vacuum level puts them."}, "search": ["the learned potential PET-MAD, with D3's dispersion, relaxed 32 placings of 2 pairs of endings, and has a work of separation of 0.47 J/m² for this one", "La₄Ti₃O₁₂ ends, before relaxing and in one cell of its face, in O, LaO at 0.5 Å, TiO at 1.2 Å, LaO at 1.7 Å (the cut goes through a plane of La₂O₂, and leaves it partly filled, with LaO)", "SnO ends, before relaxing and in one cell of its face, in Sn, O₂ at 1.2 Å, Sn at 2.3 Å"], "other_endings": ["in the same DFT with La₄Ti₃O₁₂ ending in LaO, O at 0.6 Å, TiO at 1.0 Å, LaO at 1.5 Å (the cut goes through a plane of La₂O₃, and leaves it partly filled, with LaO), which ranks 0.17 J/m² behind: valence offset +2.30 eV, conduction offset −1.96 eV, dipole +0.68 eV and work of separation 0.35 J/m², with a bare ionisation energy of 5.94 eV for La₄Ti₃O₁₂ and Sn–O nearest across (its joined cell's furthest atom, of O, moved 1.13 Å)"], "bonding": "shortest distance across 2.18 Å (Sn–O, the film's atom first); contacts within 1.17 times their covalent radii and 0.7 Å of both atoms' shortest: Sn–O 1.7 per nm² at 2.18 Å, Sn–La 3.3 per nm² at 3.57–3.79 Å", "structure": {"cell_A": [[5.55, 0.0, 0.0], [0.0, 10.8, 0.0], [0.0, 0.0, 57.6]], "symbols": "O O La Ti O O La O O Ti O O La O O Ti O La O O La O Ti O O La O O Ti O O La O O Ti O La O O La O Ti O O La O O Ti O O La O O Ti O La O O La O Ti O O La O O Ti O O La O O Ti O La O O La O Ti O O La O O Ti O O La O O Ti La O O Sn O O Sn Sn O O Sn Sn O O Sn Sn O O Sn Sn O O Sn Sn O O Sn Sn O O Sn Sn O O Sn Sn O O Sn Sn O O Sn Sn O O Sn Sn O O Sn Sn O O Sn Sn O O Sn Sn O O Sn Sn O O Sn Sn O O Sn Sn O O Sn Sn O O Sn Sn O O Sn", "substrate_atoms": 95, "positions_from_the_learned_potential_A": [[3.5, 6.9, 7.26], [0.25, 5.39, 6.98], [2.28, 4.88, 7.65], [5.17, 6.65, 8.14], [1.62, 10.69, 8.55], [5.44, 8.56, 8.53], [2.64, 8.35, 8.87], [1.37, 6.35, 9.15], [1.36, 3.32, 9.21], [0.12, 10.24, 9.48], [4.22, 6.29, 9.68], [3.98, 3.53, 9.56], [2.8, 1.38, 10.05], [5.26, 1.2, 10.12], [3.79, 9.83, 10.35], [0.02, 3.22, 10.41], [1.01, 9.72, 10.95], [2.8, 4.99, 11.19], [2.48, 7.59, 11.3], [0.38, 4.8, 11.4], [0.03, 7.27, 11.45], [1.51, 2.44, 11.77], [2.81, 9.22, 12.09], [4.24, 2.86, 12.16], [3.07, 0.43, 12.6], [5.55, 0.34, 12.7], [4.38, 8.87, 12.97], [4.01, 6.05, 13.02], [2.77, 2.25, 13.25], [1.54, 9.25, 13.48], [1.17, 6.42, 13.53], [5.55, 4.16, 13.83], [2.45, 4.06, 13.9], [1.23, 1.69, 14.31], [2.77, 6.06, 14.42], [4.0, 2.02, 14.76], [0.0, 7.91, 15.04], [5.18, 10.45, 15.12], [3.14, 7.69, 15.25], [2.77, 10.23, 15.32], [4.32, 5.33, 15.61], [5.55, 1.28, 15.95], [1.55, 5.66, 16.06], [0.32, 3.28, 16.47], [2.77, 3.18, 16.54], [1.6, 0.92, 16.84], [1.24, 8.9, 16.89], [0.0, 5.1, 17.12], [4.31, 1.3, 17.35], [3.95, 9.27, 17.4], [2.77, 7.01, 17.7], [5.23, 6.92, 17.76], [4.0, 4.54, 18.18], [0.0, 8.91, 18.28], [1.23, 4.87, 18.63], [2.77, 10.76, 18.91], [2.41, 2.5, 18.98], [0.37, 10.54, 19.12], [0.0, 2.28, 19.19], [1.55, 8.18, 19.48], [2.77, 4.13, 19.82], [4.32, 8.51, 19.92], [3.1, 6.13, 20.34], [0.0, 6.04, 20.41], [4.38, 3.77, 20.71], [4.01, 0.95, 20.75], [2.77, 7.95, 20.99], [1.54, 4.16, 21.21], [1.16, 1.31, 21.32], [0.01, 9.86, 21.51], [2.49, 9.76, 21.68], [1.32, 7.33, 22.08], [2.75, 0.98, 22.17], [4.04, 7.74, 22.45], [5.52, 2.91, 22.79], [5.18, 5.39, 22.84], [3.06, 2.6, 22.97], [2.77, 5.2, 23.01], [4.55, 0.45, 23.27], [0.02, 7.0, 23.78], [1.81, 0.37, 23.95], [0.32, 9.01, 24.08], [2.78, 8.85, 24.19], [1.61, 6.68, 24.67], [1.28, 3.94, 24.59], [5.45, 10.76, 24.75], [4.24, 6.95, 25.0], [4.11, 3.86, 25.1], [2.89, 1.85, 25.48], [0.09, 1.69, 25.6], [3.97, 10.32, 25.71], [0.28, 3.56, 26.06], [3.14, 5.5, 26.47], [5.19, 4.9, 27.28], [1.86, 3.36, 27.04], [4.02, 10.59, 50.62], [2.63, 1.14, 49.48], [5.41, 1.14, 49.48], [4.02, 2.49, 48.35], [4.01, 10.58, 45.72], [2.62, 1.13, 44.59], [5.4, 1.13, 44.59], [4.01, 2.48, 43.46], [4.01, 10.58, 40.97], [2.62, 1.13, 39.84], [5.4, 1.13, 39.85], [4.01, 2.48, 38.72], [4.01, 10.58, 36.23], [2.62, 1.13, 35.1], [5.4, 1.13, 35.1], [4.01, 2.48, 33.97], [3.89, 10.59, 31.18], [2.6, 1.1, 29.95], [5.39, 1.09, 30.19], [4.16, 2.46, 28.98], [4.02, 5.19, 50.62], [2.63, 6.54, 49.48], [5.41, 6.54, 49.48], [4.02, 7.89, 48.35], [4.01, 5.18, 45.72], [2.62, 6.53, 44.59], [5.4, 6.53, 44.59], [4.01, 7.88, 43.46], [4.01, 5.18, 40.97], [2.62, 6.53, 39.84], [5.4, 6.53, 39.85], [4.01, 7.88, 38.72], [4.01, 5.18, 36.23], [2.62, 6.53, 35.1], [5.4, 6.53, 35.1], [4.01, 7.88, 33.97], [4.06, 5.19, 31.36], [2.75, 6.69, 30.62], [5.36, 6.49, 30.09], [3.77, 7.81, 29.11], [1.25, 2.49, 50.62], [5.41, 3.84, 49.48], [2.63, 3.84, 49.48], [1.25, 5.19, 48.35], [1.24, 2.48, 45.72], [5.4, 3.83, 44.59], [2.63, 3.83, 44.59], [1.24, 5.18, 43.46], [1.24, 2.48, 40.97], [5.4, 3.83, 39.84], [2.63, 3.83, 39.85], [1.24, 5.18, 38.72], [1.24, 2.48, 36.23], [5.4, 3.83, 35.1], [2.63, 3.83, 35.1], [1.24, 5.18, 33.97], [1.41, 2.49, 31.17], [0.16, 3.74, 29.98], [2.99, 3.75, 30.2], [1.09, 5.24, 28.9], [1.25, 7.89, 50.62], [5.41, 9.24, 49.48], [2.63, 9.24, 49.48], [1.25, 10.59, 48.35], [1.24, 7.88, 45.72], [5.4, 9.23, 44.59], [2.63, 9.23, 44.59], [1.24, 10.58, 43.46], [1.24, 7.88, 40.97], [5.4, 9.23, 39.84], [2.63, 9.23, 39.85], [1.24, 10.58, 38.72], [1.24, 7.88, 36.23], [5.4, 9.23, 35.1], [2.63, 9.23, 35.1], [1.24, 10.58, 33.97], [1.1, 7.89, 31.3], [5.08, 9.23, 29.99], [2.28, 9.22, 30.06], [1.08, 10.59, 28.91]], "relaxed_positions_A": [[3.5, 6.9, 7.26], [0.25, 5.39, 6.98], [2.28, 4.88, 7.65], [5.17, 6.65, 8.14], [1.62, 10.69, 8.55], [5.44, 8.56, 8.53], [2.64, 8.35, 8.87], [1.37, 6.35, 9.15], [1.36, 3.32, 9.21], [0.12, 10.24, 9.48], [4.22, 6.29, 9.68], [3.98, 3.53, 9.56], [2.8, 1.38, 10.05], [5.26, 1.2, 10.12], [3.79, 9.83, 10.35], [0.02, 3.22, 10.41], [1.01, 9.72, 10.95], [2.8, 4.99, 11.19], [2.48, 7.59, 11.3], [0.38, 4.8, 11.4], [0.03, 7.27, 11.45], [1.51, 2.44, 11.77], [2.81, 9.22, 12.09], [4.24, 2.86, 12.16], [3.07, 0.43, 12.6], [5.55, 0.34, 12.7], [4.38, 8.87, 12.97], [4.01, 6.05, 13.02], [2.77, 2.25, 13.25], [1.54, 9.25, 13.48], [1.17, 6.42, 13.53], [5.55, 4.16, 13.83], [2.45, 4.06, 13.9], [1.23, 1.69, 14.31], [2.77, 6.06, 14.42], [4.0, 2.02, 14.76], [0.0, 7.91, 15.04], [5.18, 10.45, 15.12], [3.14, 7.69, 15.25], [2.77, 10.23, 15.32], [4.32, 5.33, 15.61], [5.55, 1.28, 15.95], [1.55, 5.66, 16.06], [0.32, 3.28, 16.47], [2.77, 3.18, 16.54], [1.6, 0.92, 16.84], [1.24, 8.9, 16.89], [0.0, 5.1, 17.12], [4.31, 1.3, 17.35], [3.95, 9.27, 17.4], [2.77, 7.01, 17.7], [5.23, 6.92, 17.76], [4.0, 4.54, 18.18], [0.0, 8.91, 18.28], [1.23, 4.87, 18.63], [2.77, 10.76, 18.91], [2.41, 2.5, 18.98], [0.37, 10.54, 19.12], [0.0, 2.28, 19.19], [1.55, 8.18, 19.48], [2.77, 4.13, 19.82], [4.32, 8.51, 19.92], [3.1, 6.13, 20.34], [0.0, 6.04, 20.41], [4.38, 3.77, 20.71], [4.01, 0.95, 20.75], [2.77, 7.95, 20.99], [1.54, 4.16, 21.21], [1.16, 1.32, 21.32], [0.01, 9.84, 21.53], [2.48, 9.76, 21.65], [1.3, 7.34, 22.07], [2.75, 0.98, 22.17], [4.04, 7.74, 22.45], [5.53, 2.89, 22.82], [5.18, 5.39, 22.85], [3.08, 2.6, 22.98], [2.78, 5.19, 23.01], [4.51, 0.4, 23.27], [0.02, 7.0, 23.79], [1.78, 0.39, 23.93], [0.31, 9.01, 24.09], [2.78, 8.87, 24.19], [1.61, 6.68, 24.67], [1.3, 3.94, 24.6], [5.43, 10.75, 24.77], [4.24, 6.96, 25.0], [4.1, 3.9, 25.1], [2.87, 1.88, 25.46], [0.05, 1.72, 25.53], [3.95, 10.34, 25.71], [0.26, 3.58, 26.07], [3.1, 5.52, 26.45], [5.2, 4.93, 27.28], [1.81, 3.33, 27.06], [4.03, 10.58, 50.43], [2.64, 1.13, 49.3], [5.42, 1.13, 49.3], [4.03, 2.48, 48.17], [4.02, 10.57, 45.54], [2.63, 1.12, 44.41], [5.41, 1.12, 44.41], [4.02, 2.47, 43.28], [4.02, 10.57, 40.79], [2.63, 1.12, 39.66], [5.41, 1.12, 39.66], [4.02, 2.47, 38.53], [4.02, 10.57, 36.04], [2.63, 1.12, 34.92], [5.41, 1.12, 34.92], [4.02, 2.47, 33.79], [3.9, 10.58, 31.2], [2.62, 1.07, 29.95], [5.41, 1.05, 30.18], [4.16, 2.44, 28.97], [4.03, 5.18, 50.43], [2.64, 6.53, 49.3], [5.42, 6.53, 49.3], [4.03, 7.88, 48.17], [4.02, 5.17, 45.54], [2.63, 6.52, 44.41], [5.41, 6.52, 44.41], [4.02, 7.87, 43.28], [4.02, 5.17, 40.79], [2.63, 6.52, 39.66], [5.41, 6.52, 39.66], [4.02, 7.87, 38.53], [4.02, 5.17, 36.04], [2.63, 6.52, 34.92], [5.41, 6.52, 34.92], [4.02, 7.87, 33.79], [4.04, 5.17, 31.35], [2.74, 6.66, 30.58], [5.36, 6.47, 30.09], [3.77, 7.8, 29.12], [1.26, 2.48, 50.43], [5.42, 3.83, 49.3], [2.64, 3.83, 49.3], [1.26, 5.18, 48.17], [1.25, 2.47, 45.54], [5.41, 3.82, 44.41], [2.64, 3.82, 44.41], [1.25, 5.17, 43.28], [1.25, 2.47, 40.79], [5.41, 3.82, 39.66], [2.64, 3.82, 39.66], [1.25, 5.17, 38.53], [1.25, 2.47, 36.04], [5.41, 3.82, 34.92], [2.64, 3.82, 34.92], [1.25, 5.17, 33.79], [1.42, 2.46, 31.17], [0.16, 3.71, 29.98], [2.99, 3.73, 30.17], [1.07, 5.21, 28.91], [1.26, 7.88, 50.43], [5.42, 9.23, 49.3], [2.64, 9.23, 49.3], [1.26, 10.58, 48.17], [1.25, 7.87, 45.54], [5.41, 9.22, 44.41], [2.64, 9.22, 44.41], [1.25, 10.57, 43.28], [1.25, 7.87, 40.79], [5.41, 9.22, 39.66], [2.64, 9.22, 39.66], [1.25, 10.57, 38.53], [1.25, 7.87, 36.04], [5.41, 9.22, 34.92], [2.64, 9.22, 34.92], [1.25, 10.57, 33.79], [1.11, 7.86, 31.32], [5.07, 9.2, 30.01], [2.29, 9.2, 30.09], [1.09, 10.54, 28.94]], "largest_force_eV_per_A": 0.05}, "notes_on_the_results": {"warnings": ["La₄Ti₃O₁₂'s bare levels, and so the dipole, are those of its partly filled plane, and may be far from a real surface's. So may the line-up, where the crystals hardly bond.", "r²SCAN all but closes SnO's gap, so its edges are less sure."]}, "run_times": ["structure search with the learned potential PET-MAD and D3 (175 atoms): 733 s on 16 vCPUs (AMD EPYC).", "r²SCAN+rVV10 potentials and edges of a bulk crystal in our DFT code, 2 runs (4 to 19 atoms): 7 to 8 s each on 16 vCPUs (AMD EPYC, Intel Xeon).", "HSE06 band edges of a bulk crystal in our DFT code (19 atoms): 15 s on 60 vCPUs (AMD EPYC).", "HSE06 band edges of a bulk crystal in our DFT code (4 atoms): 8 s on 16 vCPUs (AMD EPYC).", "r²SCAN+rVV10 relaxation of a slab in our DFT code, 5 runs (80 to 175 atoms): 84 to 1,214 s each on 16 vCPUs (AMD EPYC, Intel Xeon).", "r²SCAN+rVV10 single point of a slab in our DFT code, 5 runs (80 to 175 atoms): 40 to 217 s each on 16 vCPUs (AMD EPYC, Intel Xeon)."]}